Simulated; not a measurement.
{"formula": "RaFeIO6", "space_group": "P312", "property": "altermagnetism and spin splitting", "method": {"name": "r²SCAN", "program": "dft", "known_error": "Its classing of a given order agreed with a second analysis for all 137 antiferromagnets in our tests, so it is as sure as the calculated order and structure."}, "notes": ["These values belong to the calculated collinear order, which may well not be the real one, and another order would have others.", "The values leave out spin–orbit coupling.", "The remaining notes are on the crystal's structure and ground state.", "Nearly all the compounds of Ra from which the hull is built are copies of like elements' compounds, so a missing competing phase is likelier than usual.", "r²SCAN can choose the wrong magnetic order, or give one to a crystal that really has none."], "caution": "The crystal's structure or ground state is in some doubt; see the notes after the results.", "values": {"is_altermagnet": false, "largest_spin_moment_within_a_sphere_μB": 3.92}, "structure": {"cell": {"a": 5.255, "c": 5.933}, "sites": [["Ra", "1a", 0, 0, 0], ["Fe", "1d", "1/3", "2/3", 0.5], ["I", "1f", "2/3", "1/3", 0.5], ["O", "6l", 0.3973, 0.0198, 0.6834]], "relaxed_in": "r²SCAN", "starting_structure": "a guess, made by putting other elements into another crystal's structure, with its cell estimated from like compounds, by learned potentials and a fit to DFT's volumes"}, "ground_state": {"method": "r²SCAN", "program": "dft", "energy_above_hull_meV_per_atom": 0, "magnetic_order": "antiferromagnetic"}, "notes_on_the_results": {"notes": ["In the calculated order, spins are opposed in 2/3 of the Fe–Fe pairs at 5.25 Å and in all at 5.93 Å. The real crystal's pattern can be another.", "It isn't an altermagnet, since a translation takes one spin's atoms to the other's, which makes the two spins' bands the same at every k-point. None of the orders that were searched is one.", "The remaining notes are on the crystal's structure and ground state.", "A non-collinear magnetic order, of which none was calculated, is likely to be lower.", "Without a U, the gap in r²SCAN of a compound with moments on an open d shell can be several times too narrow."]}}